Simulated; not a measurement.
{"material": "P-3m1 SiTe₂(10-10) on P2₁/c LaVO₄(001)", "family": "metals on semiconductors and insulators", "design": {"substrate": "LaVO4", "film": "SiTe2", "fit": 1}, "method": "One abrupt interface between two stoichiometric slabs in vacuum, at 0 K, with the film strained to the substrate. Indices are on the axes of each space group's standard setting. Each crystal was relaxed beforehand in r²SCAN+rVV10 in VASP. The learned potential PET-MAD ranked its faces and endings, and with D3 chose the arrangement, and but for magnetic metals and some other magnets set the film's thinning and inner displacements and each slab's far face, which DFT holds as they are. r²SCAN+rVV10 in our DFT code (PAW, 480 eV, dipole correction) relaxed up to 6 Å on each side of the interface, and the same atoms of each slab alone, for up to three pairs of endings. The values are those of the pair with the highest work of separation less the cost of its two cuts, which is the potential's less what the bare slabs gain in DFT. Band edges are those of the unstrained bulk crystals in HSE06, plus any spin–orbit shift from r²SCAN in VASP, lined up by the atoms' potentials in each slab's middle, and followed to the interface along any field there.", "check_against_measurements": {"summary": "The barriers were compared with published measurements on 249 pairs, whatever face was measured and with a pair's two barriers related by its measured gap, and were 0.45 eV off for electrons and 0.53 for holes (root mean square), with the largest misses on wide gaps. Their differences between two substrates under one metal beat predicting none, though for electrons only narrowly without the gaps of over 5 eV, but those between two metals on one substrate didn't: they were 0.44 eV off against 0.38, though 70% of those measured at 0.2 eV or more had the right sign. The works were compared with those of 62 pairs, mostly from liquid drops on ceramics or glass and then raised by 28% (the median by which the solid metals' calculated surface energies exceed their liquids' measured surface tensions), and were 0.76 J/m² too high on average, most of all on nitrides, SiC and diamond, and their differences were worse than predicting none (1.04 against 0.54 J/m²). The dipole is unchecked. Where two metals' barriers were calculated to differ by 0.65 eV or more, the measured difference was typically a third of that, so a ranking of metals is the calculation's, and may not hold in real contacts. The 25 electron barriers that were calculated at 0.6 eV or less, with 1.5 eV or more for holes, were 0.5 eV too low on average. About a fifth of the library was added after this comparison: most of its magnets, ordered alloys and semimetals, every crystal of over 24 atoms, and those with Pr, Nd or a noble gas. Eleven electron barriers with those metals, seven of them Cr's, were then 0.77 eV off, or 0.43 without Cr on BN, which was 2.2 eV too low. Three more were stopped unfinished.", "properties": {"electron barrier": {"bar": "missed, with an error in a change of substrate of 0.63 eV, against a bar of 0.40 and 1.31 for predicting no change", "least_change_taken_as_resolved": "0.65 eV"}, "hole barrier": {"bar": "missed, with an error in a change of substrate of 0.80 eV, against a bar of 0.40 and 1.71 for predicting no change", "least_change_taken_as_resolved": "0.8 eV"}}, "failed": {"a barrier's change between two metals on one substrate": "an error of 0.44 eV, against a bar of 0.40 and 0.38 for predicting no change", "work of separation": "an error in a change of 1.04 J/m², against a bar of 0.45 and 0.54 for predicting no change"}}, "warnings": ["Nothing tests whether the two crystals would react, or whether this interface could be grown. Other faces, endings or oxygen contents can give very different values."], "caution": "Some of these results are doubtful; see the notes after them.", "substrate": {"formula": "LaVO4", "space_group": "P2_1/c", "lattice_lengths_A": [6.707, 7.258, 8.361], "face": "(001)", "cells_in_the_ending": 1, "outer_planes_before_relaxing": "O, O₂ at 0.7 Å, LaV at 1.3 Å, LaO₂ at 1.6 Å", "hse06_gap_eV": 5.12, "r2scan_rvv10_gap_without_spin_orbit_coupling_eV": 3.9, "spin_orbit_coupling_included": true, "bare_ionisation_energy_eV": 8.5, "bare_electron_affinity_eV": 3.38}, "film": {"formula": "SiTe2", "space_group": "P-3m1", "lattice_lengths_A": [3.786, 3.786, 6.783], "face": "(10-10)", "cells_in_the_ending": 1, "outer_planes_before_relaxing": "Te, Si at 1.1 Å, Te at 2.2 Å", "note": "The lattice lengths are the unstrained crystal's, and the bare levels the strained film's.", "bare_work_function_eV": 4.59}, "fit": "2 cells of SiTe₂(10-10) on 1 of LaVO₄(001), with [0001] along [100], in 48.7 Å² and 96 atoms; the film is strained by −1.1% and −4.2% in the plane and +2.3% along its normal", "values": {"electron_barrier_eV": 2.83, "hole_barrier_eV": 2.29, "work_of_separation_J_per_m2": 0.28, "shortest_distance_across_A": 3.15, "interface_dipole_eV": -1.62}, "standard_errors": {}, "definitions": {"electron_barrier_eV": "The substrate's conduction edge less the Fermi level.", "hole_barrier_eV": "The Fermi level less the substrate's valence edge.", "work_of_separation_J_per_m2": "The energy to part the interface into two relaxed slabs, with the film still strained.", "shortest_distance_across_A": "The shortest distance between an atom of the substrate and one of the film.", "interface_dipole_eV": "How far joining raises the film's levels against the substrate's, from where a common vacuum level puts them."}, "search": ["the learned potential PET-MAD, with D3's dispersion, relaxed 32 placings, and has a work of separation of 0.32 J/m² for this one", "LaVO₄ ends, before relaxing and in one cell of its face, in O, O₂ at 0.7 Å, LaV at 1.3 Å, LaO₂ at 1.6 Å", "SiTe₂ ends, before relaxing and in one cell of its face, in Te, Si at 1.1 Å, Te at 2.2 Å"], "other_endings": [], "bonding": "shortest distance across 3.15 Å (Te–O, the film's atom first); contacts within 1.17 times their covalent radii and 0.7 Å of both atoms' shortest: Te–La 6.2 per nm² at 3.58–3.73 Å", "structure": {"cell_A": [[6.707, 0.0, 0.0], [0.0, 7.258, 0.0], [0.0, 0.0, 48.0]], "symbols": "O O O V La O O La V O O O O O O V La O O La V O O O O O O V La O O La V O O O O O O V La O O La V O O O O O O V La O O La V O O O O O O V La O O La V O O O Te Si Te Te Si Te Te Si Te Te Si Te Te Si Te Te Si Te Te Si Te Te Si Te", "substrate_atoms": 72, "positions_from_the_learned_potential_A": [[3.8, 4.62, 6.77], [1.44, 6.18, 7.44], [3.35, 1.46, 7.36], [2.48, 4.87, 7.8], [5.76, 4.83, 8.18], [5.64, 7.22, 8.22], [1.3, 3.58, 7.99], [1.19, 1.17, 8.53], [4.46, 1.19, 8.56], [3.42, 5.19, 9.22], [5.48, 2.53, 8.96], [3.44, 0.88, 9.9], [1.07, 6.58, 10.18], [5.73, 4.8, 10.71], [0.88, 2.12, 10.76], [6.68, 6.09, 11.36], [3.28, 6.14, 11.45], [3.14, 3.65, 11.69], [5.53, 0.03, 11.77], [5.34, 2.5, 11.85], [1.96, 2.45, 12.03], [1.05, 5.65, 12.58], [2.9, 1.13, 12.6], [0.87, 2.86, 13.26], [5.29, 4.4, 13.48], [3.26, 6.13, 14.14], [5.11, 1.61, 14.16], [4.22, 4.83, 14.72], [0.83, 4.77, 14.88], [0.66, 7.24, 15.03], [3.06, 3.61, 15.1], [2.89, 1.14, 15.25], [6.21, 1.2, 15.41], [5.31, 5.23, 15.97], [0.45, 2.5, 15.99], [5.13, 0.77, 16.65], [2.85, 6.49, 16.87], [0.82, 4.76, 17.53], [2.66, 2.02, 17.55], [1.77, 6.06, 18.11], [5.09, 6.12, 18.27], [4.92, 3.65, 18.42], [0.61, 0.02, 18.49], [0.44, 2.49, 18.64], [3.76, 2.43, 18.8], [2.86, 5.65, 19.35], [4.71, 1.13, 19.38], [2.68, 2.86, 20.04], [0.4, 4.4, 20.26], [5.08, 6.13, 20.92], [0.22, 1.61, 20.94], [6.02, 4.82, 21.49], [2.65, 4.76, 21.71], [2.45, 7.23, 21.77], [4.86, 3.61, 21.86], [4.69, 1.11, 22.08], [1.29, 1.17, 22.18], [0.41, 5.18, 22.74], [2.22, 2.48, 22.8], [0.18, 0.69, 23.34], [4.57, 6.36, 23.6], [2.54, 4.72, 24.51], [4.47, 1.98, 24.31], [3.52, 6.09, 24.93], [0.09, 6.1, 25.03], [6.65, 3.64, 25.28], [2.34, 0.06, 25.21], [2.23, 2.47, 25.38], [5.51, 2.37, 25.63], [4.61, 5.86, 26.17], [6.55, 1.09, 26.08], [4.31, 2.75, 26.74], [4.66, 5.56, 41.23], [3.95, 0.12, 39.67], [1.68, 3.11, 38.78], [5.05, 0.78, 37.47], [3.22, 6.34, 36.41], [1.63, 0.87, 35.33], [4.89, 6.24, 34.24], [3.36, 0.83, 33.08], [1.7, 2.73, 31.99], [5.11, 0.89, 31.03], [2.47, 5.97, 29.53], [2.0, 1.04, 28.58], [4.66, 1.93, 41.23], [3.95, 3.75, 39.67], [1.68, 6.74, 38.78], [5.05, 4.41, 37.47], [3.22, 2.71, 36.41], [1.63, 4.5, 35.33], [4.89, 2.61, 34.24], [3.17, 4.5, 33.25], [1.58, 6.29, 31.98], [4.63, 4.7, 29.91], [3.42, 2.48, 30.09], [1.06, 4.61, 28.05]], "relaxed_positions_A": [[3.8, 4.62, 6.77], [1.44, 6.18, 7.44], [3.35, 1.46, 7.36], [2.48, 4.87, 7.8], [5.76, 4.83, 8.18], [5.64, 7.22, 8.22], [1.3, 3.58, 7.99], [1.19, 1.17, 8.53], [4.46, 1.19, 8.56], [3.42, 5.19, 9.22], [5.48, 2.53, 8.96], [3.44, 0.88, 9.9], [1.07, 6.58, 10.18], [5.73, 4.8, 10.71], [0.88, 2.12, 10.76], [6.68, 6.09, 11.36], [3.28, 6.14, 11.45], [3.14, 3.65, 11.69], [5.53, 0.03, 11.77], [5.34, 2.5, 11.85], [1.96, 2.45, 12.03], [1.05, 5.65, 12.58], [2.9, 1.13, 12.6], [0.87, 2.86, 13.26], [5.29, 4.4, 13.48], [3.26, 6.13, 14.14], [5.11, 1.61, 14.16], [4.22, 4.83, 14.72], [0.83, 4.77, 14.88], [0.66, 7.24, 15.03], [3.06, 3.61, 15.1], [2.89, 1.14, 15.25], [6.21, 1.2, 15.41], [5.31, 5.23, 15.97], [0.45, 2.5, 15.99], [5.13, 0.77, 16.65], [2.85, 6.49, 16.87], [0.82, 4.76, 17.53], [2.66, 2.02, 17.55], [1.77, 6.06, 18.11], [5.09, 6.12, 18.27], [4.92, 3.65, 18.42], [0.61, 0.02, 18.49], [0.44, 2.49, 18.64], [3.76, 2.43, 18.8], [2.86, 5.65, 19.35], [4.71, 1.13, 19.38], [2.68, 2.86, 20.04], [0.4, 4.4, 20.26], [5.08, 6.13, 20.92], [0.22, 1.61, 20.94], [6.03, 4.83, 21.5], [2.66, 4.78, 21.68], [2.46, 7.25, 21.78], [4.88, 3.61, 21.87], [4.7, 1.12, 22.05], [1.3, 1.2, 22.17], [0.43, 5.21, 22.74], [2.23, 2.51, 22.79], [0.22, 0.72, 23.37], [4.57, 6.36, 23.62], [2.54, 4.73, 24.56], [4.49, 1.97, 24.32], [3.54, 6.08, 24.96], [0.1, 6.1, 25.01], [6.64, 3.63, 25.32], [2.36, 0.05, 25.26], [2.22, 2.46, 25.32], [5.49, 2.36, 25.67], [4.64, 5.85, 26.19], [6.52, 1.08, 26.12], [4.26, 2.74, 26.76], [4.64, 5.55, 41.26], [3.94, 0.11, 39.71], [1.67, 3.1, 38.81], [5.03, 0.77, 37.5], [3.2, 6.33, 36.45], [1.62, 0.85, 35.36], [4.88, 6.23, 34.27], [3.32, 0.83, 33.12], [1.7, 2.74, 32.0], [5.11, 0.89, 31.1], [2.42, 5.94, 29.56], [2.0, 1.02, 28.6], [4.64, 1.92, 41.26], [3.94, 3.74, 39.71], [1.67, 6.73, 38.81], [5.03, 4.4, 37.5], [3.2, 2.7, 36.45], [1.62, 4.48, 35.36], [4.88, 2.6, 34.27], [3.17, 4.5, 33.27], [1.59, 6.29, 32.04], [4.61, 4.72, 29.91], [3.41, 2.46, 30.1], [1.01, 4.59, 28.13]], "largest_force_eV_per_A": 0.019}, "notes_on_the_results": {"known_limit": "The crystals have begun to react or mix, which the values include, where atoms have lost at least half of their shortest bonds to their own crystal and are bonded to the other: 1 Te of SiTe₂ (from Si to La). Against measurements of liquid metals on crystals with a gap, this method's works of separation did worse than predicting no change. They are those of ideal, clean faces, and can be many times the measured ones, above all on diamond, SiC and nitrides."}, "run_times": ["structure search with the learned potential PET-MAD and D3 (96 atoms): 203 s on 16 vCPUs (AMD EPYC).", "r²SCAN+rVV10 potentials and edges of a bulk crystal in our DFT code (24 atoms): 20 s on 16 vCPUs (AMD EPYC).", "HSE06 band edges of a bulk crystal in our DFT code (24 atoms): 9 s on 60 vCPUs (AMD EPYC).", "r²SCAN+rVV10 relaxation of a slab in our DFT code, 3 runs (24 to 96 atoms): 98 to 291 s each on 16 vCPUs (AMD EPYC, Intel Xeon).", "r²SCAN+rVV10 single point of a slab in our DFT code, 3 runs (24 to 96 atoms): 57 to 316 s each on 16 vCPUs (AMD EPYC, Intel Xeon)."]}